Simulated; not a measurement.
{"subject": "Diffusion of Cu along the Σ13 (510)[001] symmetric tilt boundary of Al (fcc)", "series": ["Solutes and the host's own atoms diffusing along the Σ13 (510)[001] symmetric tilt boundary of Al (fcc), in which the moving element changes", "Diffusion of Cu along grain boundaries of Al (fcc), in which the boundary changes", "Diffusion of Cu along the Σ13 (510)[001] symmetric tilt boundary of metals, in which the host changes"], "method": "Plane-wave PAW r²SCAN, at a cutoff of 450 eV, with no spin–orbit coupling, zero-point energy, tunnelling or entropy. The periodic cell has 204 sites and one defect, 10.2 Å from its images. Its size is fixed, as are the atoms at its second boundary, 13.7 Å away. The perfect crystal's cell has 108 sites, and meshes that are about as dense. A learned potential proposed the defect's forms and the hops between them, some of several atoms at once, within about 4.5 Å of the boundary. An optimiser of ours then relaxed on r²SCAN's forces the forms that might be lowest, and the forms and saddles of the lowest routes, aiming at 0.03 eV/Å, on 3 k-points and with a Gaussian smearing of 0.25 eV. Those runs had no spin. It passed by those of the host's hops that the potential, corrected by the case's DFT results, put about 0.3 eV or more under their route's top. Hops in which atoms pass from site to site in a ring round the cell were left out. Each relaxed hop was traced from end to end, in steps that move no atom by more than about 1 Å, so a short one may have no points but its ends and its top. No frequencies were calculated. Each energy is a single point on 18 k-points, with a search for lower electronic states, extrapolated from a smearing of 0.15 eV. There the program solves a few k-points and interpolates to the rest, and the search's trials take a coarser mesh. The other methods are such single points on r²SCAN's deciding structures, on 18 k-points, scaled to their own volume of Al: PBEsol (360 eV, lengths × 1.0048) and RPBE (360 eV, lengths × 1.0177). Lengths, charges and moments are r²SCAN's. A route is a chain of hops that carries Cu on without end, at least partly along the named direction, and its migration barrier is its highest point over that defect's lowest form. A guest and its vacancy or extra atom travel together, within about half the cell's width, so routes on which they part are left out. Each activation energy counts from the lowest state in its own cell, so where the boundary binds the mover it can have a higher one than the crystal and still carry more. An activation energy adds the cost of forming that defect from the lowest state of Cu in the same cell, with the host's atoms taken from or given to the perfect crystal.", "known_errors": "In random cases without a gap, a second search, twice as hard and on another potential, changed the easiest direction's value by 0.03 eV on average (2% of the mean value), and by over 0.1 eV in 4 of 32, and the other direction's by 0.02 eV on average (1% of the mean value), and by over 0.1 eV in 3 of 32. In tests, mostly of metals' grain boundaries, a new search in a cell of about twice the area changed the easiest direction's value by 0.15 eV on average (8% of the mean value), and by over 0.1 eV in 7 of 12, and the other direction's by 0.13 eV on average (6% of the mean value), and by over 0.1 eV in 3 of 11. One ordered boundary or interface at 0 K isn't a real one, which is more disordered and has many routes.", "lab_check": "This sort missed its lab check, of activation energies in metals. Differences between guests in one metal were off by 0.41 eV, or 148% of their measured size. Differences between metals' self-diffusion were off by 0.50 eV, or 54% of their measured size. Most guests' measurements are of the triple product, which includes segregation, and were compared with the route's top over the guest in the perfect crystal. The median of three of our higher-energy boundaries stood for a polycrystal. Each was taken in its easiest direction, though a real polycrystal needs the harder ones too.", "clean_boundary": {"method": "r²SCAN", "crystal": "fcc", "sigma": 13, "disorientation_deg": 22.62, "energy_J_m2": 0.67, "excess_volume_A": 0.38, "work_of_separation_J_m2": 1.64, "roomiest_hole_radius_A": 2.31, "roomiest_hole_radius_in_the_bulk_A": 2.0, "repeat_in_coincidence_cells": 1, "found_by": "A search of 1,780 trials on interatomic potentials, ranked by the learned PET-MAD, varied the grains' slide, the boundary's number of atoms and its repeat, at the crystal's composition. r²SCAN relaxed the lowest candidates, and this is the lowest of those that ended soundly, or the simplest that ties with it. Another form lies within 3% of its energy."}, "in_the_perfect_crystal": [{"defect": "Cu on a site", "searched": {"PET-MAD": {"starts": 5, "forms": 1}, "r²SCAN": {"forms": 1}}, "forms": [{"form": "A", "Cu": {"neighbours_A": {"Al": [2.77, 2.77, 2.78, 2.78, 2.78, 2.78, 2.79, 2.79, 2.79, 2.79, 2.79, 2.79]}, "next_atom_beyond_those_A": 3.99, "Voronoi_volume_A3": 15.3, "from_the_nearest_Al_site_A": 0.01}, "over_the_lowest_form_eV": {"r²SCAN": 0.0}}], "lowest_form_over_the_lowest_state_of_Cu_here_eV": {"r²SCAN": 0.0, "PBEsol": 0.0, "RPBE": 0.0}}, {"defect": "Cu in place of Al, with one Al vacancy", "searched": {"PET-MAD": {"starts": 20, "forms": 4, "paths": 6}, "r²SCAN": {"forms": 4, "paths": 2}}, "forms": [{"form": "A", "Cu": {"neighbours_A": {"Al": [2.73, 2.75, 2.75, 2.75, 2.75, 2.75, 2.75, 2.76, 2.76, 2.78, 2.79]}, "next_atom_beyond_those_A": 3.96, "Voronoi_volume_A3": 15.8, "from_the_nearest_Al_site_A": 0.06}, "emptiest_Al_site_before_it_was_emptied": {"neighbours_A": {"Al": [2.82, 2.82, 2.82, 2.82, 2.82, 2.82, 2.82, 2.82, 2.82, 2.82, 2.82, 2.82]}, "next_atom_beyond_those_A": 3.99, "Voronoi_volume_A3": 15.9}, "nearest_atom_to_that_site_now_A": 2.71, "Cu_to_that_A": 2.89, "over_the_lowest_form_eV": {"r²SCAN": 0.0}}, {"form": "B", "Cu": {"neighbours_A": {"Al": [2.76, 2.77, 2.77, 2.77, 2.78, 2.78, 2.79, 2.79, 2.8, 2.8, 2.8, 2.82]}, "next_atom_beyond_those_A": 3.98, "Voronoi_volume_A3": 15.3, "from_the_nearest_Al_site_A": 0.04}, "emptiest_Al_site_before_it_was_emptied": {"neighbours_A": {"Al": [2.82, 2.82, 2.82, 2.82, 2.82, 2.82, 2.82, 2.82, 2.82, 2.82, 2.82, 2.82]}, "next_atom_beyond_those_A": 3.99, "Voronoi_volume_A3": 15.9}, "nearest_atom_to_that_site_now_A": 2.78, "Cu_to_that_A": 5.61, "over_the_lowest_form_eV": {"r²SCAN": 0.02}}], "lowest_form_over_the_lowest_state_of_Cu_here_eV": {"r²SCAN": 0.73, "PBEsol": 0.75, "RPBE": 0.64}, "main_hops": [{"hop": 1, "between_forms": ["A", "A"], "atoms_that_move_A": [["Cu", 2.95]], "Cu_at_the_top": {"neighbours_A": {"Al": [2.47, 2.47, 2.47, 2.47, 3.02, 3.02, 3.04, 3.04]}, "next_atom_beyond_those_A": 3.71, "Voronoi_volume_A3": 18.8}, "top_over_its_two_ends_eV": {"r²SCAN": [0.65, 0.65]}, "top_over_the_lowest_form_eV": {"r²SCAN": 0.65}}], "lowest_route_in_any_direction": {"hops_in_a_repeat": 4, "repeat_A": 2.83, "highest_hop": 1, "migration_barrier_eV": {"r²SCAN": 0.65, "PBEsol": 0.59, "RPBE": 0.51}}}, {"defect": "Cu as an interstitial, or on a site beside an interstitial Al atom", "not_calculated": "The learned potential put this defect's forms, and any routes that it found, over 1 eV above another's."}], "at_the_boundary": [{"defect": "Cu on a site", "searched": {"PET-MAD": {"starts": 39, "forms": 23}, "r²SCAN": {"forms": 1}}, "forms": [{"form": "A", "Cu": {"height_A": 0.16, "neighbours_A": {"Al": [2.57, 2.57, 2.58, 2.58, 2.58, 2.59, 2.61, 2.66, 2.77, 2.77]}, "next_atom_beyond_those_A": 3.68, "Voronoi_volume_A3": 13.8, "from_the_nearest_Al_site_A": 0.02}, "over_the_lowest_form_eV": {"r²SCAN": 0.0}}], "lowest_form_over_the_lowest_state_of_Cu_here_eV": {"r²SCAN": 0.0, "PBEsol": 0.0, "RPBE": 0.0}}, {"defect": "Cu in place of Al, with one Al vacancy", "searched": {"PET-MAD": {"starts": 292, "forms": 350, "paths": 773}, "r²SCAN": {"forms": 34, "paths": 16, "further_tops_looked_at": 66}}, "forms": [{"form": "A", "Cu": {"height_A": 0.16, "neighbours_A": {"Al": [2.56, 2.56, 2.57, 2.57, 2.58, 2.59, 2.6, 2.66, 2.75, 2.78]}, "next_atom_beyond_those_A": 3.63, "Voronoi_volume_A3": 13.7, "from_the_nearest_Al_site_A": 0.02}, "emptiest_Al_site_before_it_was_emptied": {"height_A": 0.15, "neighbours_A": {"Al": [2.65, 2.66, 2.66, 2.66, 2.67, 2.67, 2.67, 2.71, 2.8, 2.8]}, "next_atom_beyond_those_A": 3.65, "Voronoi_volume_A3": 14.9}, "nearest_atom_to_that_site_now_A": 2.43, "Cu_to_that_A": 3.99, "over_the_lowest_form_eV": {"r²SCAN": 0.0}}, {"form": "B", "Cu": {"height_A": 1.28, "neighbours_A": {"Al": [2.44, 2.48, 2.52, 2.54, 2.56, 2.56, 2.67, 2.72, 2.73]}, "next_atom_beyond_those_A": 3.66, "Voronoi_volume_A3": 13.6, "from_the_nearest_Al_site_A": 0.18}, "emptiest_Al_site_before_it_was_emptied": {"height_A": 0.15, "neighbours_A": {"Al": [2.65, 2.66, 2.66, 2.66, 2.67, 2.67, 2.67, 2.71, 2.8, 2.8]}, "next_atom_beyond_those_A": 3.65, "Voronoi_volume_A3": 14.9}, "nearest_atom_to_that_site_now_A": 2.12, "Cu_to_that_A": 2.83, "over_the_lowest_form_eV": {"r²SCAN": 0.05}}, {"form": "C", "Cu": {"height_A": 0.19, "neighbours_A": {"Al": [2.55, 2.55, 2.55, 2.56, 2.56, 2.59, 2.66, 2.7, 2.71]}, "next_atom_beyond_those_A": 3.66, "Voronoi_volume_A3": 15.0, "from_the_nearest_Al_site_A": 0.1}, "emptiest_Al_site_before_it_was_emptied": {"height_A": 1.57, "neighbours_A": {"Al": [2.66, 2.66, 2.75, 2.75, 2.75, 2.75, 2.89, 2.89, 2.89, 2.91, 2.91]}, "next_atom_beyond_those_A": 3.47, "Voronoi_volume_A3": 16.4}, "nearest_atom_to_that_site_now_A": 2.45, "Cu_to_that_A": 2.74, "over_the_lowest_form_eV": {"r²SCAN": 0.32}}, {"form": "D", "Cu": {"height_A": 0.16, "neighbours_A": {"Al": [2.53, 2.53, 2.54, 2.55, 2.56, 2.57, 2.57, 2.61, 2.76]}, "next_atom_beyond_those_A": 3.65, "Voronoi_volume_A3": 14.0, "from_the_nearest_Al_site_A": 0.08}, "emptiest_Al_site_before_it_was_emptied": {"height_A": 0.15, "neighbours_A": {"Al": [2.76, 2.78, 2.8, 2.8, 2.83, 2.83, 2.83, 2.83, 2.86, 2.87, 2.87, 2.89]}, "next_atom_beyond_those_A": 3.98, "Voronoi_volume_A3": 16.0}, "nearest_atom_to_that_site_now_A": 2.67, "Cu_to_that_A": 2.87, "over_the_lowest_form_eV": {"r²SCAN": 0.38}}, {"form": "E", "Cu": {"height_A": 0.16, "neighbours_A": {"Al": [2.68, 2.68, 2.69, 2.69, 2.7, 2.72, 2.76, 2.76, 2.78, 2.79, 2.86]}, "next_atom_beyond_those_A": 3.91, "Voronoi_volume_A3": 15.1, "from_the_nearest_Al_site_A": 0.04}, "emptiest_Al_site_before_it_was_emptied": {"height_A": 0.15, "neighbours_A": {"Al": [2.65, 2.66, 2.66, 2.66, 2.67, 2.67, 2.67, 2.71, 2.8, 2.8]}, "next_atom_beyond_those_A": 3.65, "Voronoi_volume_A3": 14.9}, "nearest_atom_to_that_site_now_A": 2.42, "Cu_to_that_A": 2.82, "over_the_lowest_form_eV": {"r²SCAN": 0.52}}, {"form": "F", "Cu": {"height_A": 1.7, "neighbours_A": {"Al": [2.56, 2.58, 2.62, 2.63, 2.65, 2.72, 2.75, 2.77, 2.79, 2.96]}, "next_atom_beyond_those_A": 3.46, "Voronoi_volume_A3": 15.5, "from_the_nearest_Al_site_A": 0.21}, "emptiest_Al_site_before_it_was_emptied": {"height_A": 0.15, "neighbours_A": {"Al": [2.65, 2.66, 2.66, 2.66, 2.67, 2.67, 2.67, 2.71, 2.8, 2.8]}, "next_atom_beyond_those_A": 3.65, "Voronoi_volume_A3": 14.9}, "nearest_atom_to_that_site_now_A": 2.42, "Cu_to_that_A": 2.76, "over_the_lowest_form_eV": {"r²SCAN": 0.53}}], "lowest_form_over_the_lowest_state_of_Cu_here_eV": {"r²SCAN": 0.25, "PBEsol": 0.22, "RPBE": 0.22}, "main_hops": [{"hop": 1, "between_forms": ["C", "F"], "atoms_that_move_A": [["Cu", 2.84]], "Cu_at_the_top": {"height_A": 0.9, "neighbours_A": {"Al": [2.52, 2.53, 2.59, 2.63, 2.65, 2.7]}, "next_atom_beyond_those_A": 3.04, "Voronoi_volume_A3": 17.7}, "top_over_its_two_ends_eV": {"r²SCAN": [0.55, 0.34]}, "top_over_the_lowest_form_eV": {"r²SCAN": 0.87}}, {"hop": 2, "between_forms": ["one that isn't listed", "one that isn't listed"], "atoms_that_move_A": [["Al", 2.89]], "Al_at_the_top": {"height_A": 0.74, "neighbours_A": {"Al": [2.56, 2.62, 2.71, 2.76, 2.88, 3.02, 3.19]}, "next_atom_beyond_those_A": 3.45, "Voronoi_volume_A3": 22.3}, "top_over_the_lowest_form_eV": {"r²SCAN": 1.4}}, {"hop": 3, "between_forms": ["one that isn't listed", "one that isn't listed"], "atoms_that_move_A": [["Al", 2.56]], "Al_at_the_top": {"height_A": 0.06, "neighbours_A": {"Cu": [2.54], "Al": [2.67, 2.74, 2.77, 2.91, 2.92, 3.21]}, "next_atom_beyond_those_A": 3.26, "Voronoi_volume_A3": 21.1}, "top_over_the_lowest_form_eV": {"r²SCAN": 1.41}}, {"hop": 4, "between_forms": ["one that isn't listed", "one that isn't listed"], "atoms_that_move_A": [["Cu", 2.27]], "Cu_at_the_top": {"height_A": 0.01, "neighbours_A": {"Al": [2.42, 2.42, 2.48, 2.51, 2.52, 2.63]}, "next_atom_beyond_those_A": 3.22, "Voronoi_volume_A3": 16.6}, "top_over_the_lowest_form_eV": {"r²SCAN": 1.41}}, {"hop": 5, "between_forms": ["D", "E"], "atoms_that_move_A": [["Cu", 2.9]], "Cu_at_the_top": {"height_A": 0.16, "neighbours_A": {"Al": [2.33, 2.33, 2.49, 2.49, 2.65, 2.74]}, "next_atom_beyond_those_A": 3.32, "Voronoi_volume_A3": 17.0}, "top_over_its_two_ends_eV": {"r²SCAN": [1.07, 0.92]}, "top_over_the_lowest_form_eV": {"r²SCAN": 1.44}}], "lowest_route_along_[001]": {"hops_in_a_repeat": 6, "repeat_A": {"[001]": 3.99, "[1-50]": 0.0}, "highest_hop": 1, "migration_barrier_eV": {"r²SCAN": 0.87, "PBEsol": 0.85, "RPBE": 0.67}}, "lowest_route_along_[1-50]": {"hops_in_a_repeat": 24, "repeat_A": {"[001]": 0.0, "[1-50]": 10.18}, "highest_hop": 5, "migration_barrier_eV": {"r²SCAN": 1.44, "PBEsol": 1.37, "RPBE": 1.16}}}, {"defect": "Cu as an interstitial, or on a site beside an interstitial Al atom", "searched": {"PET-MAD": {"starts": 228, "forms": 147, "paths": 1219}, "r²SCAN": {"forms": 26, "paths": 14, "further_tops_looked_at": 60}}, "forms": [{"form": "A", "Cu": {"height_A": 0.33, "neighbours_A": {"Al": [2.45, 2.5, 2.54, 2.54, 2.56, 2.56, 2.57, 2.72, 2.73, 2.93]}, "next_atom_beyond_those_A": 3.49, "Voronoi_volume_A3": 13.4, "from_the_nearest_Al_site_A": 2.21}, "host_atoms_well_off_their_sites": 1, "over_the_lowest_form_eV": {"r²SCAN": 0.0}}, {"form": "B", "Cu": {"height_A": 0.13, "neighbours_A": {"Al": [2.47, 2.49, 2.5, 2.51, 2.52, 2.55, 2.55, 2.7, 2.71]}, "next_atom_beyond_those_A": 3.19, "Voronoi_volume_A3": 13.3, "from_the_nearest_Al_site_A": 2.28}, "host_atoms_well_off_their_sites": 1, "over_the_lowest_form_eV": {"r²SCAN": 0.03}}, {"form": "C", "Cu": {"height_A": 0.15, "neighbours_A": {"Al": [2.55, 2.57, 2.57, 2.59, 2.6, 2.63, 2.63, 2.65, 2.76, 2.76]}, "next_atom_beyond_those_A": 3.7, "Voronoi_volume_A3": 13.9, "from_the_nearest_Al_site_A": 0.01}, "Al_atom_farthest_off_a_site": {"height_A": 0.52, "neighbours_A": {"Al": [2.59, 2.61, 2.7, 2.71, 2.72, 2.74, 2.74, 2.79, 2.82, 2.87]}, "next_atom_beyond_those_A": 3.64, "Voronoi_volume_A3": 15.8, "from_the_nearest_Al_site_A": 2.01}, "Cu_to_that_A": 6.34, "host_atoms_well_off_their_sites": 4, "over_the_lowest_form_eV": {"r²SCAN": 0.08}}, {"form": "D", "Cu": {"height_A": 1.66, "neighbours_A": {"Al": [2.51, 2.52, 2.55, 2.56, 2.61, 2.62, 2.64, 2.74, 2.76, 3.11]}, "next_atom_beyond_those_A": 3.68, "Voronoi_volume_A3": 14.5, "from_the_nearest_Al_site_A": 0.32}, "Al_atom_farthest_off_a_site": {"height_A": 0.51, "neighbours_A": {"Cu": [2.52], "Al": [2.61, 2.61, 2.7, 2.72, 2.75, 2.77, 2.77, 2.86, 2.87]}, "next_atom_beyond_those_A": 3.54, "Voronoi_volume_A3": 15.7, "from_the_nearest_Al_site_A": 1.97}, "Cu_to_that_A": 2.52, "host_atoms_well_off_their_sites": 3, "over_the_lowest_form_eV": {"r²SCAN": 0.22}}, {"form": "E", "Cu": {"height_A": 1.66, "neighbours_A": {"Al": [2.5, 2.51, 2.56, 2.58, 2.61, 2.61, 2.63, 2.73, 2.76, 3.11]}, "next_atom_beyond_those_A": 3.69, "Voronoi_volume_A3": 14.4, "from_the_nearest_Al_site_A": 0.3}, "Al_atom_farthest_off_a_site": {"height_A": 0.36, "neighbours_A": {"Cu": [2.5], "Al": [2.6, 2.64, 2.64, 2.67, 2.7, 2.71, 2.77, 2.89, 2.97, 3.3]}, "next_atom_beyond_those_A": 3.86, "Voronoi_volume_A3": 15.3, "from_the_nearest_Al_site_A": 2.0}, "Cu_to_that_A": 2.5, "host_atoms_well_off_their_sites": 2, "over_the_lowest_form_eV": {"r²SCAN": 0.27}}, {"form": "F", "Cu": {"height_A": 1.05, "neighbours_A": {"Al": [2.48, 2.51, 2.52, 2.52, 2.58, 2.63, 2.7, 2.74]}, "next_atom_beyond_those_A": 3.42, "Voronoi_volume_A3": 15.2, "from_the_nearest_Al_site_A": 1.27}, "Al_atom_farthest_off_a_site": {"height_A": 0.93, "neighbours_A": {"Cu": [2.58], "Al": [2.59, 2.61, 2.64, 2.64, 2.76, 2.81, 2.85]}, "next_atom_beyond_those_A": 3.24, "Voronoi_volume_A3": 16.7, "from_the_nearest_Al_site_A": 1.51}, "Cu_to_that_A": 2.58, "host_atoms_well_off_their_sites": 3, "over_the_lowest_form_eV": {"r²SCAN": 0.32}}, {"form": "G", "Cu": {"height_A": 0.09, "neighbours_A": {"Al": [2.35, 2.37, 2.4, 2.41, 2.41, 2.57, 2.63]}, "next_atom_beyond_those_A": 3.78, "Voronoi_volume_A3": 13.4, "from_the_nearest_Al_site_A": 2.02}, "over_the_lowest_form_eV": {"r²SCAN": 0.37}}, {"form": "H", "Cu": {"height_A": 1.68, "neighbours_A": {"Al": [2.56, 2.57, 2.58, 2.59, 2.63, 2.64, 2.64, 2.65, 2.82, 2.99]}, "next_atom_beyond_those_A": 3.37, "Voronoi_volume_A3": 14.5, "from_the_nearest_Al_site_A": 0.22}, "Al_atom_farthest_off_a_site": {"height_A": 0.11, "neighbours_A": {"Al": [2.58, 2.62, 2.74, 2.75, 2.75, 2.77, 2.77, 2.84, 3.08], "Cu": [2.58]}, "next_atom_beyond_those_A": 3.42, "Voronoi_volume_A3": 16.0, "from_the_nearest_Al_site_A": 2.03}, "Cu_to_that_A": 2.58, "host_atoms_well_off_their_sites": 2, "over_the_lowest_form_eV": {"r²SCAN": 0.38}}, {"form": "I", "Cu": {"height_A": 1.35, "neighbours_A": {"Al": [2.29, 2.32, 2.36, 2.36, 2.41, 2.7, 2.72, 2.81]}, "next_atom_beyond_those_A": 3.84, "Voronoi_volume_A3": 13.1, "from_the_nearest_Al_site_A": 1.56}, "over_the_lowest_form_eV": {"r²SCAN": 1.17}}], "lowest_form_over_the_lowest_state_of_Cu_here_eV": {"r²SCAN": 0.1, "PBEsol": 0.1, "RPBE": 0.11}, "main_hops": [{"hop": 1, "between_forms": ["A", "F"], "atoms_that_move_A": [["Al", 1.26], ["Cu", 1.2]], "Cu_at_the_top": {"height_A": 0.91, "neighbours_A": {"Al": [2.48, 2.49, 2.52, 2.52, 2.55, 2.64, 2.66]}, "next_atom_beyond_those_A": 3.03, "Voronoi_volume_A3": 15.3}, "top_over_its_two_ends_eV": {"r²SCAN": [0.35, 0.02]}, "top_over_the_lowest_form_eV": {"r²SCAN": 0.35}}, {"hop": 2, "between_forms": ["E", "F"], "atoms_that_move_A": [["Cu", 1.16], ["Al", 1.11], ["Al", 0.84]], "Cu_at_the_top": {"height_A": 1.27, "neighbours_A": {"Al": [2.46, 2.5, 2.53, 2.54, 2.55, 2.57, 2.59]}, "next_atom_beyond_those_A": 3.06, "Voronoi_volume_A3": 15.2}, "top_over_its_two_ends_eV": {"r²SCAN": [0.09, 0.04]}, "top_over_the_lowest_form_eV": {"r²SCAN": 0.37}}, {"hop": 3, "between_forms": ["D", "H"], "atoms_that_move_A": [["Al", 1.27], ["Al", 1.02]], "Al_at_the_top": {"height_A": 0.22, "neighbours_A": {"Al": [2.58, 2.63, 2.68, 2.81, 2.88, 3.16, 3.21]}, "next_atom_beyond_those_A": 3.33, "Voronoi_volume_A3": 19.5}, "top_over_its_two_ends_eV": {"r²SCAN": [0.16, 0.01]}, "top_over_the_lowest_form_eV": {"r²SCAN": 0.38}}, {"hop": 4, "between_forms": ["H", "H"], "atoms_that_move_A": [["Al", 1.16], ["Al", 1.16]], "Al_at_the_top": {"height_A": 0.38, "neighbours_A": {"Cu": [2.56], "Al": [2.57, 2.64, 2.72, 2.73, 2.81, 2.84, 3.01, 3.05, 3.11]}, "next_atom_beyond_those_A": 3.51, "Voronoi_volume_A3": 17.0}, "top_over_its_two_ends_eV": {"r²SCAN": [0.01, 0.01]}, "top_over_the_lowest_form_eV": {"r²SCAN": 0.39}}, {"hop": 5, "between_forms": ["one that isn't listed", "I"], "atoms_that_move_A": [["Cu", 2.32], ["Al", 2.11]], "Cu_at_the_top": {"height_A": 1.46, "neighbours_A": {"Al": [2.3, 2.33, 2.36, 2.37, 2.41, 2.67, 2.76, 2.76]}, "next_atom_beyond_those_A": 3.88, "Voronoi_volume_A3": 13.0}, "top_over_the_lowest_form_eV": {"r²SCAN": 1.33}}, {"hop": 6, "between_forms": ["G", "I"], "atoms_that_move_A": [["Cu", 2.91], ["Al", 0.94]], "Cu_at_the_top": {"height_A": 1.02, "neighbours_A": {"Al": [2.24, 2.28, 2.43, 2.51, 2.61, 2.67, 2.82]}, "next_atom_beyond_those_A": 3.14, "Voronoi_volume_A3": 14.1}, "top_over_its_two_ends_eV": {"r²SCAN": [1.09, 0.29]}, "top_over_the_lowest_form_eV": {"r²SCAN": 1.46}}], "lowest_route_along_[001]": {"hops_in_a_repeat": 9, "repeat_A": {"[001]": 3.99, "[1-50]": 0.0}, "highest_hop": 4, "migration_barrier_eV": {"r²SCAN": 0.39, "PBEsol": 0.32, "RPBE": 0.26}}, "lowest_route_along_[1-50]": {"hops_in_a_repeat": 11, "repeat_A": {"[001]": 3.99, "[1-50]": 10.18}, "highest_hop": 6, "migration_barrier_eV": {"r²SCAN": 1.46, "PBEsol": 1.35, "RPBE": 1.21}}}], "result": {"in the perfect crystal": {"carried_in_r²SCAN_by": "Cu in place of Al, with one Al vacancy", "activation_energy_eV": {"r²SCAN": 1.39, "PBEsol": 1.34, "RPBE": 1.14}}, "along [001]": {"carried_in_r²SCAN_by": "Cu as an interstitial, or on a site beside an interstitial Al atom", "activation_energy_eV": {"r²SCAN": 0.49, "PBEsol": 0.42, "RPBE": 0.37}}, "along [1-50]": {"carried_in_r²SCAN_by": "Cu as an interstitial, or on a site beside an interstitial Al atom", "activation_energy_eV": {"r²SCAN": 1.56, "PBEsol": 1.45, "RPBE": 1.32}}, "segregation_energy_eV_negative_if_bound": {"r²SCAN": -0.62, "PBEsol": -0.62, "RPBE": -0.51}, "easiest_top_over_the_lowest_state_in_the_perfect_crystal_eV": {"r²SCAN": -0.13, "PBEsol": -0.2, "RPBE": -0.14}, "easiest_direction_less_the_perfect_crystal_eV": {"r²SCAN": -0.9, "PBEsol": -0.92, "RPBE": -0.78}, "agreement": "The methods agree on the sign. In r²SCAN, PBEsol and RPBE the activation energy is lower along the boundary. They span 0.14 eV, or 15% of the largest.", "with_the_segregation_energy_counted": {"about": "That difference plus the segregation energy is the change in the activation energy of the flux of Cu, while it's dilute and in equilibrium with the perfect crystal. A strongly bound one soon fills its sites, and then gains less.", "easiest_direction_less_the_perfect_crystal_eV": {"r²SCAN": -1.52, "PBEsol": -1.54, "RPBE": -1.28}, "agreement": "The methods agree on the sign. In r²SCAN, PBEsol and RPBE that flux has a lower activation energy along the boundary. They span 0.26 eV, or 17% of the largest."}, "log10_rates": {"about": "The common logarithm of (kT/h) exp(−E/kT), per second, with that activation energy as E. The prefactor is assumed, and entropies and correlation are left out, so it may be off by a few powers of ten.", "at_100_C": {"easiest direction": {"r²SCAN": 6.3, "PBEsol": 7.2, "RPBE": 7.9, "spread": 1.6}, "perfect crystal": {"r²SCAN": -5.9, "PBEsol": -5.2, "RPBE": -2.5, "spread": 3.4}}, "at_400_C": {"easiest direction": {"r²SCAN": 9.5, "PBEsol": 10.0, "RPBE": 10.4, "spread": 0.9}, "perfect crystal": {"r²SCAN": 2.7, "PBEsol": 3.1, "RPBE": 4.6, "spread": 1.9}}}}, "structures": {"of": "Cu as an interstitial, or on a site beside an interstitial Al atom, at the boundary, relaxed in r²SCAN", "cell_A": [[11.984, 0.0, 0.0], [0.0, 10.1844, 0.0], [0.0, 0.0, 27.3918]], "boundary_at_z_A": 13.7, "symbols": "Al Al Al Al Al Al Al Al Al Al Al Al Al Al Al Al Al Al Al Al Al Al Al Al Al Al Al Al Al Al Al Al Al Al Al Al Al Al Al Al Al Al Al Al Al Al Al Al Al Al Al Al Al Al Al Al Al Al Al Al Al Al Al Al Al Al Al Al Al Al Al Al Al Al Al Al Al Al Al Al Al Al Al Al Al Al Al Al Al Al Al Al Al Al Al Al Al Al Al Al Al Al Al Al Al Al Al Al Al Al Al Al Al Al Al Al Al Al Al Al Al Al Al Al Al Al Al Al Al Al Al Al Al Al Al Al Al Al Al Al Al Al Al Al Al Al Al Al Al Al Al Al Al Al Al Al Al Al Al Al Al Al Al Al Al Al Al Al Al Al Al Al Al Al Al Al Al Al Al Al Al Al Al Al Al Al Al Al Al Al Al Al Al Al Al Al Al Al Al Al Al Al Al Al Cu", "lowest_form_A": [[1.0, 6.85, 0.13], [1.0, 0.68, 0.15], [3.0, 8.91, 0.15], [3.0, 4.81, 0.49], [1.0, 2.98, 1.49], [3.0, 0.99, 1.9], [3.0, 7.18, 25.4], [1.0, 9.13, 25.54], [3.0, 1.05, 25.82], [1.0, 3.08, 26.28], [4.99, 6.85, 0.13], [4.99, 0.68, 0.15], [6.99, 8.91, 0.15], [6.99, 4.81, 0.49], [4.99, 2.98, 1.49], [6.99, 0.99, 1.9], [6.99, 7.18, 25.4], [4.99, 9.13, 25.54], [6.99, 1.05, 25.82], [4.99, 3.08, 26.28], [8.99, 6.85, 0.13], [8.99, 0.68, 0.15], [10.98, 8.91, 0.15], [10.98, 4.81, 0.49], [8.99, 2.98, 1.49], [10.98, 0.99, 1.9], [10.98, 7.18, 25.4], [8.99, 9.13, 25.54], [10.98, 1.05, 25.82], [8.99, 3.08, 26.28], [1.0, 9.09, 2.14], [3.0, 7.16, 2.31], [1.0, 5.33, 2.74], [3.0, 3.38, 3.29], [1.0, 1.35, 3.76], [3.0, 9.53, 4.08], [1.0, 7.58, 4.41], [3.0, 5.68, 4.79], [1.0, 3.74, 5.22], [3.0, 1.76, 5.64], [1.0, 9.96, 6.02], [3.0, 7.99, 6.38], [0.99, 6.04, 6.78], [3.0, 4.1, 7.18], [0.99, 2.16, 7.57], [3.0, 0.19, 7.95], [0.99, 8.39, 8.31], [3.0, 6.41, 8.74], [0.99, 4.47, 9.15], [3.0, 2.56, 9.56], [0.99, 0.62, 9.86], [2.99, 8.8, 10.21], [0.99, 6.78, 10.62], [2.98, 4.83, 11.2], [0.99, 2.95, 11.58], [2.99, 1.05, 11.85], [0.99, 9.2, 12.03], [2.99, 7.17, 12.47], [3.01, 3.33, 13.88], [2.93, 9.48, 13.89], [0.99, 1.33, 13.84], [0.99, 5.19, 13.28], [3.22, 7.05, 15.11], [0.99, 9.34, 15.73], [2.98, 1.1, 15.86], [0.99, 3.08, 15.99], [3.01, 4.84, 16.53], [0.99, 6.82, 16.85], [3.0, 8.82, 17.47], [0.99, 0.7, 17.86], [2.99, 2.6, 18.16], [0.99, 4.53, 18.49], [2.97, 6.45, 18.95], [0.99, 8.42, 19.34], [2.99, 0.22, 19.75], [0.99, 2.22, 20.14], [2.99, 4.14, 20.52], [0.99, 6.09, 20.9], [2.98, 8.03, 21.3], [1.0, 10.0, 21.68], [2.99, 1.8, 22.07], [1.0, 3.78, 22.48], [2.99, 5.71, 22.92], [1.0, 7.63, 23.27], [2.99, 9.58, 23.62], [1.0, 1.39, 23.96], [2.99, 3.41, 24.42], [1.0, 5.37, 24.94], [4.99, 9.09, 2.14], [6.99, 7.16, 2.31], [4.99, 5.33, 2.74], [6.99, 3.38, 3.29], [4.99, 1.34, 3.77], [6.99, 9.53, 4.09], [4.99, 7.58, 4.41], [6.99, 5.68, 4.79], [4.99, 3.74, 5.22], [6.99, 1.76, 5.64], [4.99, 9.96, 6.02], [6.99, 7.99, 6.39], [4.99, 6.04, 6.79], [6.99, 4.11, 7.18], [4.99, 2.16, 7.59], [6.99, 0.19, 7.96], [4.99, 8.4, 8.34], [6.98, 6.42, 8.75], [4.99, 4.47, 9.18], [6.98, 2.57, 9.56], [4.98, 0.61, 9.91], [6.98, 8.82, 10.24], [5.0, 6.78, 10.68], [6.98, 4.83, 11.23], [4.98, 3.0, 11.67], [6.98, 1.08, 11.85], [4.95, 9.17, 12.13], [6.98, 7.19, 12.52], [6.98, 3.35, 13.88], [6.98, 9.5, 13.85], [4.98, 1.27, 13.86], [4.97, 5.36, 13.41], [6.98, 7.12, 15.14], [4.98, 9.16, 15.59], [6.98, 1.08, 15.87], [5.0, 3.02, 16.02], [6.98, 4.84, 16.5], [5.03, 6.82, 17.08], [6.98, 8.84, 17.46], [4.98, 0.64, 17.79], [6.98, 2.59, 18.16], [4.99, 4.5, 18.52], [6.98, 6.45, 19.0], [4.99, 8.43, 19.38], [6.98, 0.22, 19.74], [4.99, 2.19, 20.12], [6.99, 4.14, 20.54], [4.98, 6.08, 20.91], [6.99, 8.03, 21.32], [4.99, 10.0, 21.69], [6.99, 1.79, 22.07], [4.99, 3.77, 22.47], [6.99, 5.71, 22.92], [4.99, 7.62, 23.27], [6.99, 9.58, 23.63], [4.99, 1.39, 23.96], [6.99, 3.41, 24.42], [5.0, 5.36, 24.94], [8.99, 9.09, 2.14], [10.98, 7.16, 2.31], [8.98, 5.33, 2.74], [10.98, 3.38, 3.29], [8.98, 1.34, 3.77], [10.98, 9.53, 4.08], [8.98, 7.58, 4.41], [10.98, 5.68, 4.79], [8.98, 3.74, 5.22], [10.98, 1.76, 5.64], [8.98, 9.96, 6.02], [10.98, 7.99, 6.38], [8.98, 6.04, 6.79], [10.98, 4.1, 7.18], [8.98, 2.16, 7.59], [10.97, 0.19, 7.95], [8.97, 8.39, 8.34], [10.97, 6.41, 8.73], [8.97, 4.48, 9.18], [10.97, 2.56, 9.56], [8.98, 0.61, 9.91], [10.98, 8.8, 10.21], [8.96, 6.78, 10.68], [10.98, 4.83, 11.2], [8.99, 3.0, 11.67], [10.97, 1.05, 11.85], [9.0, 9.17, 12.13], [10.98, 7.17, 12.47], [10.95, 3.33, 13.89], [11.02, 9.48, 13.89], [8.98, 1.27, 13.86], [8.99, 5.37, 13.41], [10.74, 7.06, 15.11], [8.98, 9.16, 15.58], [10.98, 1.1, 15.86], [8.96, 3.02, 16.02], [10.94, 4.85, 16.53], [8.93, 6.82, 17.08], [10.96, 8.82, 17.46], [8.99, 0.64, 17.79], [10.97, 2.6, 18.16], [8.97, 4.5, 18.52], [10.99, 6.45, 18.95], [8.98, 8.43, 19.38], [10.97, 0.22, 19.75], [8.98, 2.19, 20.12], [10.98, 4.14, 20.52], [8.99, 6.08, 20.91], [10.99, 8.03, 21.3], [8.98, 10.0, 21.69], [10.98, 1.8, 22.07], [8.99, 3.77, 22.47], [10.99, 5.71, 22.92], [8.99, 7.62, 23.27], [10.98, 9.58, 23.62], [8.99, 1.39, 23.96], [10.98, 3.41, 24.42], [8.99, 5.36, 24.94], [0.99, 7.58, 14.02]], "top_of_the_easiest_route_A": [[1.0, 6.85, 0.13], [1.0, 0.68, 0.15], [3.0, 8.91, 0.15], [3.0, 4.81, 0.49], [1.0, 2.98, 1.49], [3.0, 0.99, 1.9], [3.0, 7.18, 25.4], [1.0, 9.13, 25.54], [3.0, 1.05, 25.82], [1.0, 3.08, 26.28], [4.99, 6.85, 0.13], [4.99, 0.68, 0.15], [6.99, 8.91, 0.15], [6.99, 4.81, 0.49], [4.99, 2.98, 1.49], [6.99, 0.99, 1.9], [6.99, 7.18, 25.4], [4.99, 9.13, 25.54], [6.99, 1.05, 25.82], [4.99, 3.08, 26.28], [8.99, 6.85, 0.13], [8.99, 0.68, 0.15], [10.98, 8.91, 0.15], [10.98, 4.81, 0.49], [8.99, 2.98, 1.49], [10.98, 0.99, 1.9], [10.98, 7.18, 25.4], [8.99, 9.13, 25.54], [10.98, 1.05, 25.82], [8.99, 3.08, 26.28], [1.0, 9.1, 2.15], [3.0, 7.17, 2.31], [1.0, 5.34, 2.73], [3.0, 3.41, 3.29], [1.0, 1.38, 3.77], [2.99, 9.56, 4.09], [1.0, 7.61, 4.41], [2.99, 5.72, 4.8], [1.0, 3.79, 5.22], [2.99, 1.82, 5.65], [1.0, 10.02, 6.03], [2.99, 8.04, 6.41], [1.0, 6.1, 6.8], [2.99, 4.18, 7.22], [1.0, 2.25, 7.59], [2.99, 0.28, 7.98], [1.0, 8.48, 8.33], [2.98, 6.49, 8.8], [1.0, 4.57, 9.25], [2.99, 2.72, 9.65], [1.0, 0.76, 9.88], [2.99, 8.9, 10.25], [0.95, 6.91, 10.68], [2.99, 5.16, 11.53], [1.02, 3.14, 11.79], [2.99, 1.14, 11.88], [0.95, 9.34, 12.02], [4.35, 7.09, 13.26], [3.0, 3.21, 13.92], [2.98, 9.38, 13.77], [0.98, 1.26, 13.9], [0.9, 4.93, 14.5], [1.54, 7.11, 13.32], [1.02, 9.09, 15.58], [2.99, 0.95, 15.86], [1.01, 2.85, 16.2], [2.99, 4.83, 16.46], [1.02, 6.73, 17.0], [2.99, 8.75, 17.49], [1.0, 0.53, 17.82], [2.99, 2.52, 18.16], [1.0, 4.45, 18.55], [2.99, 6.38, 18.99], [1.0, 8.35, 19.36], [2.99, 0.17, 19.76], [0.99, 2.13, 20.13], [2.99, 4.08, 20.53], [0.99, 6.03, 20.92], [2.99, 7.98, 21.32], [0.99, 9.95, 21.69], [3.0, 1.75, 22.07], [1.0, 3.73, 22.48], [3.0, 5.68, 22.92], [1.0, 7.6, 23.27], [3.0, 9.55, 23.62], [1.0, 1.37, 23.96], [3.0, 3.4, 24.42], [1.0, 5.36, 24.94], [4.99, 9.1, 2.15], [6.99, 7.17, 2.31], [4.99, 5.34, 2.73], [6.99, 3.41, 3.29], [4.99, 1.38, 3.77], [6.98, 9.56, 4.08], [4.99, 7.61, 4.41], [6.98, 5.71, 4.79], [4.98, 3.79, 5.22], [6.98, 1.81, 5.64], [4.98, 10.02, 6.03], [6.98, 8.04, 6.38], [4.98, 6.1, 6.8], [6.97, 4.16, 7.18], [4.97, 2.24, 7.59], [6.98, 0.26, 7.95], [4.98, 8.48, 8.33], [6.97, 6.48, 8.71], [4.98, 4.56, 9.25], [6.98, 2.63, 9.54], [4.97, 0.75, 9.88], [6.99, 8.89, 10.2], [5.02, 6.91, 10.66], [7.01, 4.88, 11.18], [4.96, 3.13, 11.78], [6.97, 1.14, 11.84], [5.02, 9.33, 12.02], [7.12, 7.15, 12.52], [7.07, 3.25, 13.82], [6.98, 9.47, 13.84], [5.0, 1.25, 13.9], [5.07, 4.97, 14.52], [6.95, 7.11, 15.15], [4.96, 9.08, 15.58], [7.0, 1.01, 15.88], [4.97, 2.86, 16.19], [7.0, 4.78, 16.52], [4.97, 6.73, 17.01], [6.97, 8.75, 17.45], [4.98, 0.54, 17.82], [6.99, 2.52, 18.16], [4.98, 4.45, 18.55], [6.99, 6.39, 18.95], [4.99, 8.35, 19.36], [6.99, 0.16, 19.75], [5.0, 2.13, 20.13], [6.99, 4.09, 20.52], [5.0, 6.03, 20.92], [6.99, 7.98, 21.31], [5.0, 9.96, 21.69], [6.99, 1.76, 22.07], [5.0, 3.73, 22.47], [6.99, 5.68, 22.92], [5.0, 7.6, 23.27], [6.99, 9.55, 23.62], [5.0, 1.37, 23.96], [6.99, 3.4, 24.42], [5.0, 5.36, 24.94], [8.99, 9.1, 2.15], [10.99, 7.17, 2.31], [8.99, 5.34, 2.73], [10.99, 3.41, 3.29], [8.98, 1.38, 3.76], [10.99, 9.56, 4.09], [8.99, 7.61, 4.41], [10.99, 5.71, 4.79], [8.98, 3.78, 5.22], [10.99, 1.81, 5.64], [8.98, 10.01, 6.02], [10.98, 8.04, 6.38], [8.98, 6.09, 6.78], [10.99, 4.16, 7.18], [8.98, 2.22, 7.58], [10.98, 0.26, 7.95], [8.98, 8.46, 8.3], [10.99, 6.48, 8.72], [8.98, 4.53, 9.17], [10.98, 2.63, 9.54], [8.98, 0.69, 9.9], [10.96, 8.88, 10.2], [8.97, 6.86, 10.57], [10.95, 4.87, 11.19], [8.98, 3.04, 11.67], [10.99, 1.13, 11.84], [8.98, 9.22, 12.07], [10.81, 7.15, 12.52], [10.88, 3.24, 13.82], [10.98, 9.47, 13.84], [8.98, 1.21, 13.85], [8.98, 5.34, 14.26], [11.01, 7.1, 15.15], [8.98, 9.11, 15.6], [10.96, 1.0, 15.88], [8.98, 2.95, 16.04], [10.97, 4.78, 16.52], [8.98, 6.74, 16.99], [10.99, 8.75, 17.45], [8.98, 0.57, 17.81], [10.97, 2.52, 18.16], [8.98, 4.44, 18.54], [10.98, 6.39, 18.95], [8.98, 8.36, 19.35], [10.98, 0.15, 19.75], [8.99, 2.13, 20.13], [10.98, 4.09, 20.52], [8.99, 6.04, 20.9], [10.98, 7.98, 21.31], [8.99, 9.96, 21.69], [10.98, 1.76, 22.07], [8.99, 3.74, 22.47], [10.98, 5.68, 22.92], [8.99, 7.6, 23.27], [10.98, 9.55, 23.62], [8.99, 1.37, 23.96], [10.98, 3.4, 24.42], [8.99, 5.35, 24.94], [3.0, 7.27, 15.42]]}, "run_times": ["search for forms and paths on the learned potential PET-MAD, 34 runs (107 to 205 atoms): 2 to 4,271 s each on 8 vCPUs (AMD EPYC, AMD EPYC 9755, Intel Xeon).", "search for forms and paths on the learned potential PET-MAD, 3 runs (203 to 205 atoms): 48 to 15,874 s each on 16 vCPUs (AMD EPYC, AMD EPYC 9755).", "r²SCAN relaxations of forms, paths and saddles in the DFT code, 126 runs (107 to 205 atoms): 61 to 4,260 s each on 8 vCPUs (AMD EPYC, AMD EPYC 9755, Intel Xeon, Intel Xeon 6975P-C).", "r²SCAN single point, with a search for lower electronic states, in the DFT code, 28 runs (203 to 205 atoms): 22 to 39 s each on one H100.", "PBEsol stresses of the perfect crystal, for its lattice, in the DFT code (1 atoms): 4 s on 16 vCPUs (AMD EPYC).", "PBEsol single point, with a search for lower electronic states, in the DFT code, 12 runs (203 to 205 atoms): 17 to 30 s each on one H100.", "RPBE stresses of the perfect crystal, for its lattice, in the DFT code (1 atoms): 4 s on 16 vCPUs (AMD EPYC).", "RPBE single point, with a search for lower electronic states, in the DFT code, 12 runs (203 to 205 atoms): 16 to 33 s each on one H100.", "r²SCAN relaxations of forms, paths and saddles in the DFT code, 4 runs (205 atoms): 11 to 46 s each on one H100.", "force constants on the learned potential PET-MAD, from which DFT's optimiser starts, 2 runs (205 atoms): 84 to 95 s each on 8 vCPUs (AMD EPYC 9755).", "r²SCAN single point, with a search for lower electronic states, in the DFT code, 5 runs (107 to 108 atoms): 103 to 130 s each on 8 vCPUs (AMD EPYC).", "PBEsol single point, with a search for lower electronic states, in the DFT code, 5 runs (107 to 108 atoms): 45 to 67 s each on 8 vCPUs (AMD EPYC).", "RPBE single point, with a search for lower electronic states, in the DFT code, 5 runs (107 to 108 atoms): 45 to 63 s each on 8 vCPUs (AMD EPYC)."]}